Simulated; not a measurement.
{"formula": "TaAsO4", "space_group": "P-1", "property": "effective masses", "method": {"name": "r²SCAN without spin–orbit coupling or phonons, as the bare bands' conductivity masses, averaged over each edge's carriers at 300 K", "program": "The DFT code and BoltzTraP2 26.3.1", "known_error": "In our tests against HSE06 with spin–orbit coupling, r²SCAN's mean masses were 8% off for the electrons of 12 semiconductors and 13% off for the holes of nine, which were mostly too light."}, "notes": ["A carrier's mass is the harmonic mean over directions.", "The distance to the next band is the least at one k-point, among the states within 0.1 eV of the edge.", "Spin–orbit coupling on its heavy atoms can change the masses markedly.", "Coordinates of k are in the reciprocal axes of the conventional cell.", "The remaining notes are on the crystal's structure and ground state.", "In a wide-gap oxide of Ti, V, Nb, Ta, Mo or W, the gap in r²SCAN is typically 0 to 15% below the measured edge of absorption, by our tests."], "values": {"electron_mass_mₑ": 1.8, "electron_masses_by_direction_mₑ": {"at 9° from [11−1]": 1.4, "at 14° from [1−1−1]": 1.7, "at 23° from [111]": 2.9}, "electron_density_of_states_mass_mₑ": 1.7, "effective_density_of_conduction_states_at_300_K_per_cm3": 5.6e+19, "conduction_bottom_at": "zone-boundary point k = (0, 0.5, −0.5)", "distance_to_the_next_conduction_band_eV": 0.19, "hole_mass_mₑ": 2.5, "hole_masses_by_direction_mₑ": {"at 11° from [101]": 1.4, "at 17° from [10−1]": 2.7, "at 14° from the normal to the ac plane": 7.8}, "hole_density_of_states_mass_mₑ": 2.7, "effective_density_of_valence_states_at_300_K_per_cm3": 1.1e+20, "valence_top_at": "Γ", "distance_to_the_next_valence_band_eV": 0.28}, "structure": {"cell": {"a": 5.475, "b": 7.587, "c": 8.067, "alpha": 102.44, "beta": 91.42, "gamma": 93.42}, "sites": [["Ta", "2i", 0.2328, 0.3364, 0.2002], ["Ta", "2i", 0.2464, 0.3317, 0.6786], ["As", "2i", 0.1294, 0.8633, 0.1376], ["As", "2i", 0.2981, 0.875, 0.6684], ["O", "2i", 0.0189, 0.916, 0.8129], ["O", "2i", 0.0654, 0.8124, 0.3346], ["O", "2i", 0.0695, 0.5477, 0.7512], ["O", "2i", 0.1518, 0.2775, 0.954], ["O", "2i", 0.2684, 0.3392, 0.4534], ["O", "2i", 0.3973, 0.1006, 0.6749], ["O", "2i", 0.4462, 0.5391, 0.2115], ["O", "2i", 0.4864, 0.1609, 0.1769]], "relaxed_in": "r²SCAN", "starting_structure": "a guess, made by putting other elements into another crystal's structure, and relaxing or resizing it with learned potentials"}, "ground_state": {"method": "r²SCAN", "program": "dft", "energy_above_hull_meV_per_atom": 24, "magnetic_order": "none"}, "run_times": {"this_property": ["r²SCAN single point with band energies, 5 runs (24 atoms, 36 k-points): from 13 s (bands at 91 k-points) to 25 s (bands at 320 k-points) on 16 vCPUs (AMD EPYC), summing to 1.7 min.", "BoltzTraP2, band interpolation and Boltzmann transport (24 atoms, 6 bands, 576 irreducible k-points): 7 s on 4 vCPUs (AMD EPYC).", "Together these used 28 vCPU-minutes."]}}